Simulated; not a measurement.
{"property": "wetting of a surface by a metal: the energies of its first pseudomorphic layers", "metal": "W", "substrate": "V(110)", "series": ["Whole layers on V(110), by the metal", "Whole layers of W, by the substrate"], "slab": "The slab was cut from the bulk crystal, and its lowest 2 atoms are held. Its cell has 8 atoms.", "method": "Plane-wave PAW DFT, with a dipole correction, a 18×16 k-mesh and 0.15 eV of Gaussian smearing, from which the energies are extrapolated to none. r²SCAN+rVV10 (cutoff 450 eV) chose the structures. PBEsol (420 eV), rev-vdW-DF2 (420 eV) and RPBE (420 eV) relaxed those again wherever they give a value, with no wider search. Each of these has its own lattice constant. In the DFT code each final energy had a search for lower electronic states with collinear spins, which doesn't try every magnetic order. There is no spin–orbit, zero-point or thermal term, and no vibrations were calculated. The free atom is in each method's lowest state, which needn't be the real atom's.", "search": "Each layer has one atom in the face's smallest cell. It was relaxed from each deep hollow of the best stack so far. The stacks of two and three were also built whole on the clean slab, with each layer in either of its two deepest places, and relaxed. Each method then relaxed the best again from a shifted start with no symmetry, while the other places may be saddles. The buried layer began as the first, with its atom and the substrate's top one swapped. The face's smallest cell allows nothing with a longer period, such as a slightly denser or looser layer, a dislocation, a ripple, or an alloy or antiferromagnetic order within a layer, any of which could lie lower. The clean face is unreconstructed too, which favours wetting where the real one reconstructs.", "definitions": "A layer's energy is the best stack's with it less the best without it, for each atom, over the unstrained bulk metal. If the first is negative, a whole layer is lower than large islands on this bare surface, so the metal wets it in equilibrium. If it's positive, this pseudomorphic layer alone doesn't wet.", "known_errors": "This method missed our own mark against measurements. In r²SCAN+rVV10 the first layer's sign gave the observed growth in 29 of 35 pairs, and wrongly said 'wets' in 1 and 'does not wet' in 5, while guessing that metals alone are wetted gets 29. Most of the latter misses are cobalt's. Real growth needn't be in equilibrium, and no nitride or carbide was among those pairs. On twelve of their own faces, metals' layers, which should be zero, were within 0.04 eV of it (about 1% of their cohesive energies). The smallest cell can hold a layer that isn't stable. ", "doubts": ["Some of these results are doubtful; see the notes after them."], "layers'_energies_over_the_bulk_metal_eV": {"layer 1": {"r²SCAN+rVV10": 0.21, "PBEsol": 0.2, "rev-vdW-DF2": 0.2, "RPBE": 0.17}, "layer 2": {"r²SCAN+rVV10": 0.33, "PBEsol": 0.35, "rev-vdW-DF2": 0.34, "RPBE": 0.27}, "layer 3": {"r²SCAN+rVV10": 0.28, "PBEsol": 0.29, "rev-vdW-DF2": 0.28, "RPBE": 0.23}}, "agreement_on_the_sign": {"layer 1": "all 4 methods agree", "layer 2": "all 4 methods agree", "layer 3": "all 4 methods agree"}, "first_layer's_change_of_the_surface_energy_J_per_m2": {"r²SCAN+rVV10": 0.55, "PBEsol": 0.52, "rev-vdW-DF2": 0.5, "RPBE": 0.43}, "first_layer's_binding_against_free_atoms_eV": {"r²SCAN+rVV10": 8.14, "PBEsol": 8.94, "rev-vdW-DF2": 8.54, "RPBE": 7.48}, "first_layer_buried_under_the_substrate's_top_layer_over_lying_on_it_eV": {"r²SCAN+rVV10": -0.08, "PBEsol": -0.06, "rev-vdW-DF2": -0.06, "RPBE": -0.08}, "free_atom's_unpaired_electrons": {"r²SCAN+rVV10": 6.0, "PBEsol": 6.0, "rev-vdW-DF2": 6.0, "RPBE": 6.0}, "bulk_metal_cohesive_energy_eV": {"r²SCAN+rVV10": 8.35, "PBEsol": 9.14, "rev-vdW-DF2": 8.73, "RPBE": 7.65}, "in_r²SCAN+rVV10": {"surface_cell_ang": [[2.577, 0.0], [1.718, 2.429]], "bulk_metal": "bcc, with a = 3.162 Å", "principal_strains_of_the_layers_percent": {"against its own bcc (110)": [-5.9, -5.9]}, "clean_slab": {"work_function_eV": 4.67}, "with 1 layer": {"neighbours_beneath_from_the_first_layer_up": ["2 V at 2.64 Å and 2 V at 3.03 Å, and straight above V at a depth of 4.27 Å"], "bader_charges_from_the_first_layer_up_e": [-0.35], "Hirshfeld_moments_from_the_first_layer_up_muB": [0.0], "top_layer's_d_band_centre_within_-10_to_8_eV_of_the_Fermi_level_eV": 0.2, "work_function_eV": 5.22, "atoms_ang": ["V 0.000 0.000 2.000", "V 0.859 1.215 4.104", "V 0.000 -0.001 6.197", "V 0.859 1.213 8.298", "V 0.000 -0.004 10.409", "V 0.859 1.210 12.518", "V 0.001 -0.006 14.610", "V 0.860 1.209 16.698", "W 1.719 2.424 18.884"]}, "with 2 layers": {"neighbours_beneath_from_the_first_layer_up": ["2 V at 2.70 Å and 2 V at 3.08 Å, and straight above V at a depth of 4.34 Å", "2 W at 2.74 Å and 2 W at 3.12 Å, and straight above V at a depth of 4.56 Å"], "bader_charges_from_the_first_layer_up_e": [-0.24, -0.06], "Hirshfeld_moments_from_the_first_layer_up_muB": [0.0, 0.0], "top_layer's_d_band_centre_within_-10_to_8_eV_of_the_Fermi_level_eV": -0.03, "work_function_eV": 5.24, "atoms_ang": ["V 0.000 0.000 2.000", "V 0.859 1.215 4.104", "V 0.001 0.002 6.196", "V 0.861 1.220 8.299", "V 0.004 0.010 10.402", "V 0.865 1.229 12.520", "V 0.007 0.016 14.610", "V 0.866 1.231 16.695", "W 1.724 2.445 18.947", "W 2.582 3.658 21.252"]}, "with 3 layers": {"neighbours_beneath_from_the_first_layer_up": ["2 V at 2.68 Å, 1 V at 3.06 Å and 1 V at 3.07 Å, and straight above V at a depth of 4.32 Å", "2 W at 2.79 Å and 2 W at 3.16 Å, and straight above V at a depth of 4.59 Å", "2 W at 2.74 Å and 2 W at 3.12 Å, and straight above W at a depth of 4.66 Å"], "bader_charges_from_the_first_layer_up_e": [-0.27, 0.02, -0.05], "Hirshfeld_moments_from_the_first_layer_up_muB": [0.0, 0.0, 0.0], "top_layer's_d_band_centre_within_-10_to_8_eV_of_the_Fermi_level_eV": -0.08, "work_function_eV": 5.24, "atoms_ang": ["V 0.000 0.000 2.000", "V 0.859 1.215 4.104", "V -0.002 -0.001 6.198", "V 0.852 1.211 8.298", "V -0.012 -0.007 10.405", "V 0.842 1.205 12.516", "V -0.020 -0.012 14.610", "V 0.836 1.200 16.702", "W 1.694 2.413 18.931", "W 2.551 3.626 21.290", "W 3.410 4.840 23.594"]}, "with the buried layer": {"top_atoms_ang": ["V 0.856 1.210 12.519", "V -0.005 -0.004 14.595", "W 0.852 1.210 16.832", "V 1.708 2.420 19.018"]}}, "notes_on_the_results": {"doubts": ["The program questioned the state or energy of the clean slab in r²SCAN+rVV10 (unconfirmed_state).", "The clean slab is magnetic in r²SCAN+rVV10, which may be an artefact, and the energies there include whatever of that magnetism the metal quenches."]}, "run_times": ["r²SCAN+rVV10 relaxation of a bulk metal in the DFT code, 2 runs (1 atoms): 9 to 10 s each on 8 vCPUs (AMD EPYC).", "r²SCAN+rVV10 relaxation of a clean slab (8 atoms): 446 s on 16 vCPUs (AMD EPYC).", "r²SCAN+rVV10 relaxation of whole layers, with the search for lower states, in the DFT code, 20 runs (9 to 11 atoms): 776 to 3,191 s each on 8 vCPUs (AMD EPYC, AMD EPYC 9755, Intel Xeon).", "r²SCAN+rVV10 relaxation of whole layers from a shifted start, with no symmetry, in the DFT code, 4 runs (9 to 11 atoms): 199 to 269 s each on 8 vCPUs (AMD EPYC).", "PBEsol relaxation of a bulk metal in the DFT code, 2 runs (1 atoms): 8 to 11 s each on 8 vCPUs (AMD EPYC).", "PBEsol relaxation of a clean slab (8 atoms): 26 s on 16 vCPUs (AMD EPYC).", "PBEsol relaxation of whole layers, with the search for lower states, in the DFT code, 4 runs (9 to 11 atoms): 151 to 292 s each on 8 vCPUs (AMD EPYC).", "PBEsol relaxation of whole layers from a shifted start, with no symmetry, in the DFT code, 4 runs (9 to 11 atoms): 56 to 181 s each on 8 vCPUs (AMD EPYC).", "rev-vdW-DF2 relaxation of a bulk metal in the DFT code, 2 runs (1 atoms): 11 to 12 s each on 8 vCPUs (AMD EPYC).", "rev-vdW-DF2 relaxation of a clean slab (8 atoms): 33 s on 16 vCPUs (AMD EPYC).", "rev-vdW-DF2 relaxation of whole layers, with the search for lower states, in the DFT code, 4 runs (9 to 11 atoms): 143 to 303 s each on 8 vCPUs (AMD EPYC).", "rev-vdW-DF2 relaxation of whole layers from a shifted start, with no symmetry, in the DFT code, 4 runs (9 to 11 atoms): 93 to 127 s each on 8 vCPUs (AMD EPYC).", "RPBE relaxation of a bulk metal in the DFT code, 2 runs (1 atoms): 7 to 10 s each on 8 vCPUs (AMD EPYC).", "RPBE relaxation of a clean slab (8 atoms): 33 s on 16 vCPUs (AMD EPYC).", "RPBE relaxation of whole layers, with the search for lower states, in the DFT code, 4 runs (9 to 11 atoms): 244 to 294 s each on 8 vCPUs (AMD EPYC).", "RPBE relaxation of whole layers from a shifted start, with no symmetry, in the DFT code, 4 runs (9 to 11 atoms): 75 to 90 s each on 8 vCPUs (AMD EPYC).", "r²SCAN+rVV10 single point of a clean slab, with the search for lower states, in the DFT code (8 atoms): 440 s on 16 vCPUs (AMD EPYC).", "r²SCAN+rVV10 states of a free atom in the DFT code (1 atoms): 31 s on 8 vCPUs (AMD EPYC).", "PBEsol single point of a clean slab, with the search for lower states, in the DFT code (8 atoms): 38 s on 16 vCPUs (AMD EPYC).", "PBEsol states of a free atom in the DFT code (1 atoms): 13 s on 8 vCPUs (AMD EPYC).", "rev-vdW-DF2 single point of a clean slab, with the search for lower states, in the DFT code (8 atoms): 41 s on 16 vCPUs (AMD EPYC).", "rev-vdW-DF2 states of a free atom in the DFT code (1 atoms): 30 s on 8 vCPUs (AMD EPYC).", "RPBE single point of a clean slab, with the search for lower states, in the DFT code (8 atoms): 55 s on 16 vCPUs (AMD EPYC).", "RPBE states of a free atom in the DFT code (1 atoms): 13 s on 8 vCPUs (AMD EPYC)."]}